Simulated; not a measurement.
{"material": "amorphous Si₅₈Sr₃₁Y₁₁ oxide", "family": "silicate, aluminate and oxynitride glasses", "design": {"Al": 0, "Mg": 0, "Sr": 31, "La": 0, "Y": 11, "Sc": 0, "Ta": 0, "Ti": 0, "nitrogen": 0}, "nominal_atomic_percent": {"Si": 22.01, "Sr": 11.77, "Y": 4.17, "O": 62.05}, "method": "One small cell of this glass, which a learned potential quenched from the melt. r²SCAN in the DFT code relaxed the atoms without spin, in a cell whose volume the potential had set, and HSE06 was run on the result. A gap lies between a cell's highest filled and lowest empty levels at Γ, so tail and defect states count. The formation energy is from the elements' crystals and O₂ and N₂ molecules, with no correction. The quench is many orders of magnitude faster than any real melt's, and the glass has no hydrogen or pores, so a deposited film may be denser or lighter. This composition may crystallise or unmix when it is really melted.", "check_against_measurements": "None of these values has been checked against measurements.", "atoms_in_the_cell": {"O": 49, "Si": 17, "Sr": 9, "Y": 4}, "shows_crystalline_order": false, "formation_energy_ev_per_atom": -3.166, "r2scan_gap_ev": 4.562, "hse06_gap_ev": 5.621, "relaxation": {"converged": true, "steps": 8, "energy_change_ev": -0.119, "largest_force_left_ev_per_angstrom": 0.052}, "structure_from_the_learned_potential": {"cubic_cell_side_angstrom": 10.548, "positions_angstrom": {"O": [[1.776, 10.11, 6.048], [8.229, 8.79, 9.579], [9.709, 3.251, 7.572], [3.237, 1.916, 6.26], [3.036, 8.468, 3.314], [1.04, 9.778, 2.162], [4.943, 5.103, 5.689], [8.513, 4.082, 2.159], [1.495, 4.405, 1.555], [6.274, 10.237, 3.726], [6.983, 4.027, 7.695], [2.017, 1.393, 3.417], [7.36, 5.13, 4.46], [5.887, 9.715, 9.139], [7.855, 0.619, 10.478], [3.026, 2.816, 0.14], [4.311, 10.247, 5.356], [5.175, 1.944, 1.35], [7.78, 4.587, 10.153], [9.039, 7.451, 5.769], [7.303, 6.295, 1.483], [1.132, 8.425, 8.893], [5.256, 3.736, 3.429], [9.245, 3.483, 4.804], [6.844, 0.224, 6.406], [3.66, 10.234, 7.845], [9.726, 5.852, 3.768], [6.412, 9.284, 1.139], [1.156, 7.092, 2.034], [0.13, 6.089, 7.194], [5.139, 2.175, 9.213], [0.56, 8.093, 4.314], [8.717, 8.269, 3.213], [0.847, 1.428, 8.297], [6.139, 8.393, 5.613], [5.242, 6.356, 3.396], [5.362, 5.356, 9.362], [3.666, 8.251, 9.593], [1.95, 6.255, 10.296], [7.627, 6.415, 8.072], [0.519, 3.494, 9.911], [9.926, 5.782, 0.662], [2.632, 6.567, 7.767], [1.734, 4.006, 7.712], [9.505, 9.824, 7.25], [3.797, 0.207, 10.46], [9.875, 0.98, 3.296], [0.808, 1.663, 1.141], [2.106, 5.43, 5.482]], "Si": [[8.745, 4.543, 3.732], [6.87, 5.189, 8.856], [8.41, 5.283, 0.949], [4.358, 1.795, 10.538], [5.957, 10.005, 5.31], [1.469, 3.055, 0.582], [5.693, 5.035, 4.28], [1.587, 5.477, 6.982], [0.956, 5.893, 0.996], [7.135, 9.695, 10.318], [1.496, 8.381, 2.944], [2.322, 7.397, 9.19], [0.752, 0.832, 2.607], [3.165, 0.326, 6.405], [9.571, 7.423, 4.234], [0.553, 2.988, 8.349], [4.245, 9.737, 9.245]], "Sr": [[4.005, 0.051, 2.676], [7.343, 1.737, 8.318], [10.264, 1.257, 5.789], [2.948, 3.422, 4.362], [5.147, 4.75, 1.15], [7.561, 1.354, 2.308], [3.868, 7.334, 5.323], [10.329, 10.297, 9.733], [4.326, 3.808, 7.657]], "Y": [[0.452, 8.464, 6.756], [6.68, 7.984, 2.822], [8.752, 5.031, 6.62], [7.686, 8.571, 7.358]]}}, "structure_relaxed_by_dft": {"cubic_cell_side_angstrom": 10.548, "positions_angstrom": {"O": [[1.767, 10.112, 6.061], [8.184, 8.787, 9.563], [9.681, 3.259, 7.565], [3.231, 1.905, 6.292], [3.058, 8.453, 3.361], [1.098, 9.789, 2.184], [4.983, 5.007, 5.658], [8.556, 4.133, 2.143], [1.44, 4.416, 1.543], [6.263, 10.298, 3.74], [6.985, 4.02, 7.717], [2.007, 1.411, 3.453], [7.418, 5.165, 4.463], [5.853, 9.718, 9.177], [7.838, 0.619, 10.448], [2.966, 2.792, 0.153], [4.307, 10.242, 5.367], [5.135, 1.924, 1.339], [7.785, 4.637, 10.16], [9.047, 7.486, 5.753], [7.311, 6.335, 1.503], [1.121, 8.415, 8.865], [5.41, 3.689, 3.398], [9.311, 3.519, 4.778], [6.82, 0.12, 6.459], [3.652, 10.216, 7.853], [9.76, 5.894, 3.745], [6.413, 9.336, 1.184], [1.215, 7.103, 2.023], [0.134, 6.083, 7.15], [5.072, 2.154, 9.2], [0.566, 8.112, 4.306], [8.722, 8.307, 3.205], [0.821, 1.443, 8.288], [6.162, 8.359, 5.484], [5.261, 6.309, 3.395], [5.368, 5.364, 9.365], [3.65, 8.233, 9.601], [1.926, 6.25, 10.267], [7.606, 6.417, 8.049], [0.447, 3.489, 9.928], [9.918, 5.882, 0.64], [2.629, 6.561, 7.754], [1.7, 4.001, 7.74], [9.517, 9.818, 7.27], [3.734, 0.201, 10.467], [9.861, 0.919, 3.312], [0.758, 1.675, 1.18], [2.176, 5.362, 5.512]], "Si": [[8.797, 4.577, 3.712], [6.868, 5.199, 8.85], [8.418, 5.339, 0.945], [4.302, 1.781, 10.534], [5.944, 9.978, 5.3], [1.415, 3.048, 0.588], [5.761, 4.998, 4.261], [1.587, 5.454, 6.98], [0.946, 5.912, 0.984], [7.109, 9.697, 10.328], [1.529, 8.39, 2.961], [2.313, 7.394, 9.169], [0.745, 0.831, 2.635], [3.163, 0.311, 6.417], [9.575, 7.456, 4.214], [0.511, 2.992, 8.366], [4.216, 9.735, 9.264]], "Sr": [[4.002, 0.048, 2.676], [7.292, 1.723, 8.298], [10.355, 1.287, 5.789], [3.066, 3.397, 4.383], [5.212, 4.794, 1.17], [7.52, 1.327, 2.281], [3.906, 7.248, 5.335], [10.292, 10.267, 9.7], [4.293, 3.827, 7.689]], "Y": [[0.455, 8.458, 6.735], [6.681, 8.01, 2.877], [8.746, 5.035, 6.614], [7.684, 8.588, 7.344]]}}, "run_times": ["a learned potential's quench at 7 K/ps in LAMMPS, 4 melts to a run, 4 runs (398 to 403 atoms): 4,663 to 4,808 s each on 4 vCPUs (AMD EPYC).", "a learned potential's quench of 6 small cells in LAMMPS (79 atoms): 264 s on 4 vCPUs (AMD EPYC).", "r²SCAN relaxation, 6 runs (79 atoms): 22 to 67 s each on 16 vCPUs (AMD EPYC, Intel Xeon).", "r²SCAN single point, 6 runs (79 atoms): 6 to 10 s each on 16 vCPUs (AMD EPYC).", "HSE06 single point, 6 runs (79 atoms): 15 to 21 s each on 16 vCPUs (AMD EPYC)."]}